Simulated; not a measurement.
{"material": "Pnma InSbS₃(001) on Fm-3m K₂Te(111)", "family": "junctions of semiconductors and insulators", "design": {"substrate": "K2Te", "film": "InSbS3", "fit": 1}, "method": "One abrupt interface between two stoichiometric slabs in vacuum, at 0 K, with the film strained to the substrate. Indices are on the axes of each space group's standard setting. Each crystal was relaxed beforehand in r²SCAN+rVV10 in VASP. The learned potential PET-MAD ranked its faces and endings, and with D3 chose the arrangement, and but for magnetic metals and some other magnets set the film's thinning and inner displacements and each slab's far face, which DFT holds as they are. r²SCAN+rVV10 in our DFT code (PAW, 480 eV, dipole correction) relaxed up to 6 Å on each side of the interface, and the same atoms of each slab alone, for up to three pairs of endings. The values are those of the pair with the highest work of separation less the cost of its two cuts, which is the potential's less what the bare slabs gain in DFT. Band edges are those of the unstrained bulk crystals in HSE06, plus any spin–orbit shift from r²SCAN in VASP, lined up by the atoms' potentials in each slab's middle, and followed to the interface along any field there.", "check_against_measurements": {"summary": "The valence offsets were compared with published measurements on 103 pairs, whatever face was measured, and the conduction offsets on 40, many of them derived from measured gaps. They were 0.91 and 0.93 eV off (root mean square). Half of the valence offsets were within 0.38 eV, but 19 missed by over 1 eV, and the worst by 3.9 eV. Sorted afterwards, those with a face that is said to be made neutral by a partly filled plane, or with a warning of a field, did no better than predicting no change, and those with a gap of over 6 eV were about 1.2 eV off. The work and the dipole are unchecked. About a fifth of the library was added after this comparison: most of its magnets, ordered alloys and semimetals, every crystal of over 24 atoms, and those with Pr, Nd or a noble gas.", "properties": {"valence offset": {"bar": "missed, with a mean error in a change of 0.92 eV, against a bar of 0.35 and 1.76 for predicting no change", "least_change_taken_as_resolved": "0.95 eV"}, "conduction offset": {"bar": "missed, with a mean error in a change of 0.70 eV, against a bar of 0.35 and 1.42 for predicting no change", "least_change_taken_as_resolved": "0.95 eV"}}}, "known_limit": "Our DFT code often warns that a k-mesh, which is shifted off Γ, lacks the crystal's symmetry. For 107 bulk crystals with that warning, the HSE06 gaps were within 0.1 eV of VASP's. Its effect on the slabs is untested.", "warnings": ["Nothing tests how far the two crystals would react in time, or whether this interface could be grown. Other faces, endings or oxygen contents can give very different values."], "substrate": {"formula": "K2Te", "space_group": "Fm-3m", "lattice_lengths_A": [8.131, 8.131, 8.131], "face": "(111)", "cells_in_the_ending": 1, "outer_planes_before_relaxing": "K, Te at 1.2 Å, K at 2.3 Å", "on_the_relaxed_bare_face": "each element's outermost atom lies at a depth of 0.0 Å for K and 1.1 Å for Te", "hse06_gap_eV": 2.78, "r2scan_rvv10_gap_without_spin_orbit_coupling_eV": 2.53, "spin_orbit_coupling_included": true, "bare_ionisation_energy_eV": 3.87, "bare_electron_affinity_eV": 1.09}, "film": {"formula": "InSbS3", "space_group": "Pnma", "lattice_lengths_A": [9.315, 3.827, 13.332], "face": "(001)", "cells_in_the_ending": 1, "outer_planes_before_relaxing": "S, Sb at 0.8 Å, S at 1.2 Å, In at 2.2 Å", "on_the_relaxed_bare_face": "each element's outermost atom lies at a depth of 0.0 Å for S, 0.9 Å for Sb and 2.0 Å for In", "note": "The lattice lengths are the unstrained crystal's, and the bare levels the strained film's.", "hse06_gap_eV": 2.15, "r2scan_rvv10_gap_without_spin_orbit_coupling_eV": 1.7, "spin_orbit_coupling_included": true, "bare_ionisation_energy_eV": 6.51, "bare_electron_affinity_eV": 4.36}, "fit": "4 cells of InSbS₃(001) on 5 of K₂Te(111), with [110] along [1-21], in 143.1 Å² and 180 atoms; the film is strained by +3.3% and −2.8% in the plane and +0.3% along its normal", "values": {"valence_offset_eV": -1.78, "conduction_offset_eV": -2.41, "work_of_separation_J_per_m2": 0.2, "shortest_distance_across_A": 3.15, "interface_dipole_eV": 0.86, "alignment": "staggered (type II), with the lower conduction edge in InSbS₃ and the higher valence edge in K₂Te"}, "standard_errors": {}, "definitions": {"valence_offset_eV": "The film's valence edge less the substrate's.", "conduction_offset_eV": "The film's conduction edge less the substrate's.", "work_of_separation_J_per_m2": "The energy to part the interface into two relaxed slabs, with the film still strained.", "shortest_distance_across_A": "The shortest distance between an atom of the substrate and one of the film.", "interface_dipole_eV": "How far joining raises the film's levels against the substrate's, from where a common vacuum level puts them."}, "search": ["the learned potential PET-MAD, with D3's dispersion, relaxed 32 placings, and has a work of separation of 0.32 J/m² for this one", "K₂Te ends, before relaxing and in one cell of its face, in K, Te at 1.2 Å, K at 2.3 Å", "InSbS₃ ends, before relaxing and in one cell of its face, in S, Sb at 0.8 Å, S at 1.2 Å, In at 2.2 Å"], "other_endings": [], "bonding": "shortest distance across 3.15 Å (S–K, the film's atom first); contacts within 1.17 times their covalent radii and 0.7 Å of both atoms' shortest: S–K 4.2 per nm² at 3.15–3.55 Å, Sb–K 0.7 per nm² at 3.86 Å", "structure": {"cell_A": [[0.0, 9.959, 0.0], [-14.374, -4.979, 0.0], [0.0, 0.0, 51.2]], "symbols": "K Te K K Te K K Te K K Te K K Te K K Te K K Te K K Te K K Te K K Te K K Te K K Te K K Te K K Te K K Te K K Te K K Te K K Te K K Te K K Te K S Sb S In S S In S Sb S S Sb S In S S In S Sb S S Sb S In S S In S Sb S S Sb S In S S In S Sb S S Sb S In S S In S Sb S S Sb S In S S In S Sb S S Sb S In S S In S Sb S S Sb S In S S In S Sb S S Sb S In S S In S Sb S S Sb S In S S In S Sb S S Sb S In S S In S Sb S S Sb S In S S In S Sb S", "substrate_atoms": 60, "positions_from_the_learned_potential_A": [[-11.5, 3.32, 6.77], [-11.5, 0.0, 7.88], [-8.62, 1.67, 9.09], [-11.5, 0.0, 11.42], [-8.62, 1.66, 12.6], [-11.5, 3.32, 13.77], [-8.62, 1.66, 16.12], [-11.5, 3.32, 17.29], [-11.5, 0.0, 18.46], [-11.54, 3.29, 20.84], [-11.5, -0.05, 21.87], [-8.71, 1.74, 23.1], [-5.75, 3.32, 6.77], [-5.75, 0.0, 7.88], [-2.87, 1.67, 9.09], [-5.75, 0.0, 11.42], [-2.87, 1.66, 12.6], [-5.75, 3.32, 13.77], [-2.87, 1.66, 16.12], [-5.75, 3.32, 17.29], [-5.75, 0.0, 18.46], [-5.78, 3.33, 20.86], [-5.76, -0.07, 21.97], [-2.89, 1.67, 22.83], [-8.63, -1.66, 6.77], [-8.62, 4.98, 7.88], [-5.74, 6.65, 9.09], [-8.62, 4.98, 11.42], [-5.75, 6.64, 12.6], [-8.62, -1.66, 13.77], [-5.75, 6.64, 16.12], [-8.62, -1.66, 17.29], [-8.62, 4.98, 18.46], [-8.58, -1.7, 20.88], [-8.64, 4.98, 21.89], [-5.67, 6.48, 23.55], [-0.0, 3.32, 6.77], [-14.37, -4.98, 7.88], [-11.49, -3.31, 9.09], [0.0, 0.0, 11.42], [-11.5, -3.32, 12.6], [0.0, 3.32, 13.77], [-11.5, -3.32, 16.12], [0.0, 3.32, 17.29], [0.0, 0.0, 18.46], [-14.35, -1.61, 20.9], [-14.36, -4.96, 21.96], [-11.46, -3.44, 23.25], [-2.88, 8.3, 6.77], [-2.87, 4.98, 7.88], [-14.37, 1.67, 9.09], [-2.87, 4.98, 11.42], [0.0, 6.64, 12.6], [-2.87, 8.3, 13.77], [0.0, 6.64, 16.12], [-2.87, 8.3, 17.29], [-2.87, 4.98, 18.46], [-2.87, 8.25, 20.88], [-2.89, 5.0, 21.87], [-0.02, 6.75, 23.52], [-0.19, 0.49, 44.43], [-13.26, -2.48, 43.5], [-11.54, 3.2, 43.3], [-13.83, 3.93, 42.41], [-12.1, -0.29, 41.86], [-12.83, -3.73, 41.43], [-11.07, 2.04, 41.08], [-13.36, 2.75, 40.14], [-11.71, -1.44, 39.67], [-10.43, 0.64, 38.92], [-12.22, 5.0, 37.77], [-13.51, 2.93, 36.99], [-11.57, -1.62, 36.57], [-12.86, -3.59, 35.62], [-11.04, 1.93, 35.23], [-13.93, 4.1, 34.79], [-12.11, -0.35, 34.41], [-13.4, -2.32, 33.46], [-11.46, 3.09, 33.03], [-12.74, 1.02, 32.26], [-0.16, 0.39, 31.09], [-13.26, -2.49, 30.44], [-11.62, 3.3, 29.82], [-13.91, 4.01, 28.9], [-12.17, -0.16, 28.61], [-12.89, -3.59, 28.16], [-11.13, 2.12, 27.59], [-13.43, 2.82, 26.66], [-11.69, -1.43, 26.59], [-10.36, 0.57, 25.67], [-3.78, -0.76, 44.43], [-2.48, 1.25, 43.5], [-0.76, 6.93, 43.3], [-3.05, 7.66, 42.41], [-1.32, 3.44, 41.86], [-2.05, 0.01, 41.43], [-0.29, 5.78, 41.08], [-2.58, 6.49, 40.14], [-0.93, 2.29, 39.67], [-14.03, -0.6, 38.92], [-1.44, 8.73, 37.77], [-2.73, 6.66, 36.99], [-0.79, 2.11, 36.57], [-2.08, 0.15, 35.62], [-0.25, 5.66, 35.23], [-3.15, 7.83, 34.79], [-1.33, 3.38, 34.41], [-2.62, 1.42, 33.46], [-0.68, 6.83, 33.03], [-1.96, 4.75, 32.26], [-3.75, -0.85, 31.09], [-2.49, 1.25, 30.44], [-0.82, 7.03, 29.84], [-3.1, 7.73, 28.92], [-1.37, 3.56, 28.6], [-2.11, 0.13, 28.17], [-0.33, 5.8, 27.63], [-2.63, 6.56, 26.68], [-0.9, 2.24, 26.58], [-13.98, -0.74, 25.59], [-7.38, -2.0, 44.43], [-6.08, 0.01, 43.5], [-4.35, 5.69, 43.3], [-6.64, 6.42, 42.41], [-4.91, 2.2, 41.86], [-5.64, -1.24, 41.43], [-3.89, 4.53, 41.08], [-6.17, 5.24, 40.14], [-4.52, 1.05, 39.67], [-3.25, 3.13, 38.92], [-5.04, 7.49, 37.77], [-6.32, 5.42, 36.99], [-4.38, 0.87, 36.57], [-5.67, -1.1, 35.62], [-3.85, 4.42, 35.23], [-6.75, 6.59, 34.79], [-4.92, 2.14, 34.41], [-6.22, 0.17, 33.46], [-4.27, 5.58, 33.03], [-5.55, 3.51, 32.26], [-7.35, -2.1, 31.09], [-6.08, 0.02, 30.43], [-4.41, 5.79, 29.85], [-6.69, 6.5, 28.92], [-4.95, 2.31, 28.63], [-5.7, -1.11, 28.18], [-3.92, 4.58, 27.63], [-6.2, 5.35, 26.69], [-4.5, 1.02, 26.6], [-3.21, 3.01, 25.63], [-10.97, -3.25, 44.43], [-9.67, -1.24, 43.5], [-7.95, 4.44, 43.3], [-10.23, 5.17, 42.41], [-8.51, 0.95, 41.86], [-9.24, -2.48, 41.43], [-7.48, 3.29, 41.08], [-9.77, 4.0, 40.14], [-8.12, -0.2, 39.67], [-6.84, 1.89, 38.92], [-8.63, 6.24, 37.77], [-9.92, 4.17, 36.99], [-7.97, -0.38, 36.57], [-9.27, -2.34, 35.62], [-7.44, 3.17, 35.23], [-10.34, 5.34, 34.79], [-8.52, 0.89, 34.41], [-9.81, -1.07, 33.46], [-7.86, 4.34, 33.03], [-9.15, 2.26, 32.26], [-10.94, -3.34, 31.09], [-9.66, -1.23, 30.44], [-8.01, 4.54, 29.82], [-10.31, 5.26, 28.91], [-8.54, 1.08, 28.67], [-9.3, -2.34, 28.18], [-7.55, 3.37, 27.59], [-9.84, 4.12, 26.66], [-8.07, -0.22, 26.66], [-6.8, 1.81, 25.67]], "relaxed_positions_A": [[-11.5, 3.32, 6.77], [-11.5, 0.0, 7.88], [-8.62, 1.67, 9.09], [-11.5, 0.0, 11.42], [-8.62, 1.66, 12.6], [-11.5, 3.32, 13.77], [-8.62, 1.66, 16.12], [-11.5, 3.32, 17.29], [-11.5, 0.0, 18.46], [-11.54, 3.27, 20.81], [-11.51, -0.1, 22.04], [-8.7, 1.73, 22.98], [-5.75, 3.32, 6.77], [-5.75, 0.0, 7.88], [-2.87, 1.67, 9.09], [-5.75, 0.0, 11.42], [-2.87, 1.66, 12.6], [-5.75, 3.32, 13.77], [-2.87, 1.66, 16.12], [-5.75, 3.32, 17.29], [-5.75, 0.0, 18.46], [-5.76, 3.36, 20.84], [-5.75, -0.07, 22.24], [-2.85, 1.68, 22.73], [-8.63, -1.66, 6.77], [-8.62, 4.98, 7.88], [-5.74, 6.65, 9.09], [-8.62, 4.98, 11.42], [-5.75, 6.64, 12.6], [-8.62, -1.66, 13.77], [-5.75, 6.64, 16.12], [-8.62, -1.66, 17.29], [-8.62, 4.98, 18.46], [-8.59, -1.71, 20.86], [-8.61, 4.98, 21.96], [-5.71, 6.48, 23.52], [-0.0, 3.32, 6.77], [-14.37, -4.98, 7.88], [-11.49, -3.31, 9.09], [0.0, 0.0, 11.42], [-11.5, -3.32, 12.6], [0.0, 3.32, 13.77], [-11.5, -3.32, 16.12], [0.0, 3.32, 17.29], [0.0, 0.0, 18.46], [-14.34, -1.61, 20.84], [-14.36, -4.97, 22.03], [-11.44, -3.51, 23.21], [-2.88, 8.3, 6.77], [-2.87, 4.98, 7.88], [-14.37, 1.67, 9.09], [-2.87, 4.98, 11.42], [0.0, 6.64, 12.6], [-2.87, 8.3, 13.77], [0.0, 6.64, 16.12], [-2.87, 8.3, 17.29], [-2.87, 4.98, 18.46], [-2.89, 8.25, 20.85], [-2.86, 5.02, 21.96], [-0.07, 6.75, 23.42], [-0.18, 0.51, 44.41], [-13.26, -2.46, 43.48], [-11.53, 3.22, 43.28], [-13.82, 3.95, 42.4], [-12.09, -0.27, 41.84], [-12.82, -3.71, 41.42], [-11.07, 2.06, 41.06], [-13.35, 2.77, 40.12], [-11.7, -1.42, 39.65], [-10.43, 0.66, 38.91], [-12.22, 5.02, 37.76], [-13.5, 2.95, 36.97], [-11.56, -1.6, 36.55], [-12.85, -3.57, 35.6], [-11.03, 1.95, 35.21], [-13.93, 4.12, 34.77], [-12.1, -0.33, 34.39], [-13.4, -2.3, 33.44], [-11.45, 3.11, 33.01], [-12.73, 1.04, 32.24], [-0.15, 0.41, 31.07], [-13.24, -2.49, 30.33], [-11.62, 3.3, 29.83], [-13.91, 4.03, 28.88], [-12.16, -0.18, 28.51], [-12.85, -3.62, 28.11], [-11.14, 2.14, 27.58], [-13.44, 2.83, 26.66], [-11.73, -1.35, 26.39], [-10.37, 0.64, 25.6], [-3.78, -0.74, 44.41], [-2.47, 1.27, 43.48], [-0.75, 6.95, 43.28], [-3.04, 7.68, 42.4], [-1.31, 3.46, 41.84], [-2.04, 0.03, 41.42], [-0.29, 5.8, 41.06], [-2.57, 6.51, 40.12], [-0.92, 2.31, 39.65], [-14.02, -0.58, 38.91], [-1.43, 8.75, 37.76], [-2.72, 6.68, 36.97], [-0.78, 2.13, 36.55], [-2.07, 0.17, 35.6], [-0.25, 5.68, 35.21], [-3.15, 7.85, 34.77], [-1.32, 3.4, 34.39], [-2.62, 1.44, 33.44], [-0.67, 6.85, 33.01], [-1.95, 4.77, 32.24], [-3.75, -0.83, 31.07], [-2.47, 1.24, 30.34], [-0.81, 7.02, 29.84], [-3.1, 7.73, 28.92], [-1.38, 3.55, 28.54], [-2.07, 0.1, 28.13], [-0.34, 5.81, 27.61], [-2.63, 6.56, 26.69], [-0.94, 2.27, 26.48], [-14.03, -0.68, 25.52], [-7.37, -1.98, 44.41], [-6.07, 0.03, 43.48], [-4.35, 5.71, 43.28], [-6.63, 6.44, 42.4], [-4.91, 2.22, 41.84], [-5.64, -1.22, 41.42], [-3.88, 4.55, 41.06], [-6.17, 5.26, 40.12], [-4.52, 1.07, 39.65], [-3.24, 3.15, 38.91], [-5.03, 7.51, 37.76], [-6.32, 5.44, 36.97], [-4.37, 0.89, 36.55], [-5.67, -1.08, 35.6], [-3.84, 4.44, 35.21], [-6.74, 6.61, 34.77], [-4.92, 2.16, 34.39], [-6.21, 0.19, 33.44], [-4.26, 5.6, 33.01], [-5.54, 3.53, 32.24], [-7.34, -2.08, 31.07], [-6.07, 0.02, 30.33], [-4.42, 5.78, 29.85], [-6.7, 6.51, 28.91], [-4.94, 2.3, 28.53], [-5.67, -1.13, 28.13], [-3.93, 4.58, 27.61], [-6.21, 5.36, 26.69], [-4.56, 1.06, 26.42], [-3.22, 3.06, 25.53], [-10.96, -3.23, 44.41], [-9.66, -1.22, 43.48], [-7.94, 4.46, 43.28], [-10.23, 5.19, 42.4], [-8.5, 0.97, 41.84], [-9.23, -2.46, 41.42], [-7.47, 3.31, 41.06], [-9.76, 4.02, 40.12], [-8.11, -0.18, 39.65], [-6.83, 1.91, 38.91], [-8.62, 6.26, 37.76], [-9.91, 4.19, 36.97], [-7.97, -0.36, 36.55], [-9.26, -2.32, 35.6], [-7.43, 3.19, 35.21], [-10.33, 5.36, 34.77], [-8.51, 0.91, 34.39], [-9.8, -1.05, 33.44], [-7.86, 4.36, 33.01], [-9.14, 2.28, 32.24], [-10.93, -3.32, 31.07], [-9.64, -1.23, 30.34], [-8.01, 4.54, 29.83], [-10.31, 5.26, 28.91], [-8.52, 1.05, 28.62], [-9.26, -2.37, 28.13], [-7.54, 3.37, 27.59], [-9.84, 4.13, 26.68], [-8.09, -0.2, 26.56], [-6.84, 1.87, 25.61]], "largest_force_eV_per_A": 0.034}, "run_times": ["structure search with the learned potential PET-MAD and D3 (180 atoms): 348 s on 16 vCPUs (AMD EPYC).", "r²SCAN+rVV10 potentials and edges of a bulk crystal in our DFT code, 2 runs (3 to 20 atoms): 7 s each on 16 vCPUs (AMD EPYC, Intel Xeon).", "HSE06 band edges of a bulk crystal in our DFT code, 2 runs (3 to 20 atoms): 6 to 15 s each on 16 vCPUs (AMD EPYC).", "r²SCAN+rVV10 relaxation of a slab in our DFT code, 3 runs (60 to 180 atoms): 46 to 897 s each on 16 vCPUs (AMD EPYC).", "r²SCAN+rVV10 single point of a slab in our DFT code, 3 runs (60 to 180 atoms): 49 to 219 s each on 16 vCPUs (AMD EPYC)."]}